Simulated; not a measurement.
{"formula": "Y5Ir19Si12", "space_group": "P-62m", "property": "plasma frequency and Fermi velocity", "method": {"name": "r²SCAN", "program": "The DFT code and BoltzTraP2 26.3.1", "known_error": "In our tests on 28 metals, its plasma frequencies missed the measured ones by 13% in the median and were mostly too high, most of all in the magnets Fe and FeSn, at 1.7 and 2.6 times the measured."}, "notes": ["BoltzTraP2 interpolated the bands from 120 irreducible k-points. The sums over the Fermi surface are at 300 K, without spin–orbit coupling. The plasma frequency is Drude's, unscreened. All electrons are taken to have one mean free path λ, which isn't calculated. Correlations that make electrons heavier are left out."], "values": {"plasma_frequency_eV": 2.03, "rms_fermi_velocity_1e5_m_per_s": 3.12, "resistivity_times_mean_free_path_1e-16_ohm_m2": 38.8, "lowest_plasma_frequency_eV": 1.39, "highest_plasma_frequency_eV": 2.92, "resistivity_times_mean_free_path_along_best_axis_1e-16_ohm_m2": 18.6, "resistivity_times_mean_free_path_along_worst_axis_1e-16_ohm_m2": 84.4}, "structure": {"cell": {"a": 12.75, "c": 3.964}, "sites": [["Y", "2c", "1/3", "2/3", 0], ["Y", "3g", 0.1854, 0, 0.5], ["Ir", "1a", 0, 0, 0], ["Ir", "3f", 0.5532, 0, 0], ["Ir", "3g", 0.7173, 0, 0.5], ["Ir", "6j", 0.1829, 0.8057, 0], ["Ir", "6k", 0.1263, 0.4883, 0.5], ["Si", "3f", 0.3691, 0, 0], ["Si", "3f", 0.8183, 0, 0], ["Si", "6k", 0.1687, 0.6886, 0.5]], "relaxed_in": "r²SCAN", "starting_structure": "a guess, made by putting other elements into another crystal's structure, and relaxing or resizing it with learned potentials"}, "ground_state": {"method": "r²SCAN", "program": "dft", "energy_above_hull_meV_per_atom": 0, "magnetic_order": "none"}, "notes_on_the_results": {"notes": ["The plasma frequency is 1.39 eV in the ab plane and 2.92 along c, with a root mean square of 2.03. On their own k-mesh, these sums have 0.25 states per eV and atom at the Fermi level.", "The resistivity times λ is 84.4 × 10⁻¹⁶ Ω m² in the ab plane and 18.6 along c, with a harmonic mean of 38.8."]}, "run_times": {"this_property": ["r²SCAN single point with band energies, 5 runs (36 atoms, 90 k-points): from 48 s (bands at 28 k-points) to 8.2 min (bands at 320 k-points) on 16 vCPUs (Intel Xeon), summing to 16 min.", "BoltzTraP2, band interpolation and Boltzmann transport, 3 runs (36 atoms, 10 bands): from 3 s (28 irreducible k-points) to 4 s (120 irreducible k-points) on 4 vCPUs (AMD EPYC), summing to 11 s.", "Together these used 4.2 vCPU-hours."]}}